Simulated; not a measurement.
{"title": "Diffusion of Re through TiC, as an interstitial", "series": ["Guests in TiC, between the sites", "Re in conducting carbides, between the sites"], "method": "Plane-wave PAW DFT in our DFT code, in a neutral periodic cell of the ideal crystal, of fixed size, at 0 K, with no zero-point energy or spin–orbit coupling. The learned potential PET-OMat-S 1.0 proposed starting structures, and gives none of the values. r²SCAN relaxed them with quicker settings: a 2×2×2 k-mesh, a smearing of 0.2 eV, coarser grids, larger cores for a host's late metals, and plane waves that fade out around 390 eV. r²SCAN's energies are single points at those structures, on a 6×6×6 mesh (interpolated from a coarser one) with that cutoff at 450 eV and a search for lower electronic and magnetic states, and are extrapolated from a smearing of 0.1 eV to none. PBEsol, RPBE and optB86b-vdW gave single points on the coarse mesh, with spin only where r²SCAN has moments and with those structures stretched to each one's own lattice, and take r²SCAN's correction for the mesh.", "search": "The potential found 30 forms and tried 101 paths between them. r²SCAN then made 24 relaxations, screened the saddles that could matter by single points, and made 10 climbing-image elastic bands, from bent starts. No saddle's vibrations were calculated. The search lets the guest push out a host atom that stays near, but adds no other defect to the ideal crystal. This is diffusion through the perfect lattice, while in a real film grain boundaries are often much faster.", "definitions": "The migration barrier is the highest saddle of the lowest path found on which the guest can travel without end, over the defect's lowest form. The highest saddle over the guest's own element is the solution energy plus the barrier. The guest comes from hexagonal close-packed Re. The host's formation energy takes its carbon from diamond. A relaxation volume is by how much the defect would swell a free crystal, and directions are on the conventional cell's three axes.", "known_errors": "Interstitials' barriers in compounds haven't been checked against measurements. In tests, a final mesh 1.6 times as dense moved 9 barriers by 0.01 eV on average (0.4% of their size, and 0.03 eV at most), and 21 vacancies' formation energies by 0.03 eV on average (1.4% of their size, and 0.13 eV at most). Cells of twice the size moved 14 barriers by 0.09 eV on average (3.0% of their size, and 0.39 eV at most), and 12 vacancies' formation energies by 0.07 eV on average (2.3% of their size, and 0.29 eV at most). VASP in our DFT code's place moved 7 barriers by 0.01 eV on average (0.3% of their size, and 0.02 eV at most), and 4 vacancies' formation energies by 0.01 eV on average (0.3% of their size, and 0.02 eV at most). The search can miss a lower path or form. Of 53 routes that a test searched again, twice as hard and with other potentials, 4 ended with a saddle or a resting form over 0.1 eV lower, and 2 with one that much higher, by up to 23% of the barrier. ", "host": {"name": "TiC", "structure": "rock salt", "space_group": "Fm-3m (225)", "r²SCAN lattice constants, Å": [4.328, 4.328, 4.328], "r²SCAN bulk modulus, GPa": 263, "supercell": "128 sites, at least 12.24 Å from their images", "formation energy, eV per atom": {"r²SCAN": -1.04, "PBEsol": -0.93, "RPBE": -0.88, "optB86b-vdW": -0.97}, "r²SCAN mean Bader charges, e": {"Ti": 1.79, "C": -1.79}, "r²SCAN chemical potentials, in eV from the pure elements'": {"Ti-rich (where C vacancies cost nothing)": {"Ti": -1.29, "C": -0.8}, "C-rich": {"Ti": -2.09, "C": 0.0}}}, "values": {"migration barrier, eV": {"r²SCAN": 1.26, "PBEsol": 1.22, "RPBE": 1.06, "optB86b-vdW": 1.18}, "solution energy, eV": {"r²SCAN": 8.92, "PBEsol": 9.09, "RPBE": 8.58, "optB86b-vdW": 8.95}, "highest saddle over the guest's own element, eV": {"r²SCAN": 10.18, "PBEsol": 10.32, "RPBE": 9.64, "optB86b-vdW": 10.14}, "directions": "That barrier is for travel in all three dimensions.", "with the guest never resting on a host atom's site": {"lowest such form over the lowest of all, eV": {"r²SCAN": 0.72, "PBEsol": 0.14, "RPBE": 0.36, "optB86b-vdW": 0.41}, "migration barrier from that form, eV": {"r²SCAN": 1.33, "PBEsol": 1.55, "RPBE": 1.37, "optB86b-vdW": 1.33}}, "agreement": "r²SCAN, PBEsol, RPBE and optB86b-vdW put the migration barrier from 1.06 to 1.26 eV, a spread of 16% of r²SCAN's value."}, "rates": {"about": "Each is log₁₀ of a rate in s⁻¹, as ν exp(−E/kT) with that functional's energy. ν is 3.9 THz, the frequency in a sine-shaped well of the limiting hop's r²SCAN height, length and mass. That leaves out the entropy and the number of equivalent hops, which can add two or more decades, and an error of 0.1 eV is 0.75 decades at 400 °C.", "one interstitial's passages over the highest saddle": {"100 °C": {"r²SCAN": -4.4, "PBEsol": -3.9, "RPBE": -1.7, "optB86b-vdW": -3.4}, "400 °C": {"r²SCAN": 3.2, "PBEsol": 3.4, "RPBE": 4.7, "optB86b-vdW": 3.7}, "800 °C": {"r²SCAN": 6.7, "PBEsol": 6.8, "RPBE": 7.6, "optB86b-vdW": 7.0}}}, "the lowest form, in r²SCAN": {"form": "The guest is on a site of Ti, 0.56 Å from its centre. An atom of Ti (2.4 Å from the guest) lies off the sites, 1.92 Å from an atom of C.", "guest's nearest atoms' distances, Å": {"C": [1.94, 1.94, 1.94], "Ti": [2.35]}, "guest's Bader charge, e": 1.13, "guest's Bader volume, Å³": 12.3, "guest's moment, μB": 0.0, "relaxation volume, Å³": 24.3, "atoms around the guest (x y z from it, Å)": "C 1.89 0.29 0.29; C -0.30 0.29 -1.89; C -0.30 -1.89 0.29; Ti -1.37 1.35 1.35; C -0.27 2.52 0.27; C -0.27 0.27 2.52; C -2.53 0.27 0.27; Ti 1.91 0.31 -1.92; Ti 1.91 -1.92 0.31; Ti -0.32 -1.92 -1.92; Ti -0.33 2.52 -1.86; Ti 1.87 2.52 0.32; Ti 1.87 0.32 2.52; Ti -0.33 -1.87 2.52; Ti -2.53 0.31 -1.87; Ti -2.53 -1.87 0.31; C 1.87 -1.87 -1.87"}, "the highest saddle, in r²SCAN": {"on a hop in which": "the guest moves 1.32 Å and an atom of Ti moves 1.31 Å", "guest's nearest atoms' distances, Å": {"C": [1.9, 1.92, 1.92, 2.19], "Ti": [2.19, 2.42, 2.42, 2.45]}, "guest's Bader charge, e": 0.69, "guest's Bader volume, Å³": 12.2, "guest's moment, μB": 0.0, "relaxation volume, Å³": 28.3, "atoms around the guest (x y z from it, Å)": "C -0.83 -1.49 -0.83; C 1.51 0.86 -0.82; C -0.82 0.86 1.51; Ti -1.24 1.31 -1.24; C 1.28 -1.23 1.28; Ti 1.60 -1.55 -0.95; Ti -0.95 -1.55 1.60; Ti 1.58 1.00 1.58; C -0.83 0.88 -3.11; C -3.11 0.88 -0.83; C -0.83 3.17 -0.83; Ti -0.81 -1.32 -3.01; Ti -3.01 -1.32 -0.81; Ti 1.35 0.85 -3.00; Ti -3.00 0.85 1.35; Ti 1.36 3.05 -0.81; Ti -0.81 3.05 1.36"}, "path": {"about": "Energies here are r²SCAN's with the quicker settings, over form A, which is the lowest with the final ones. These hops can be repeated without end, and each round advances the guest by 1.53 Å along [1 1 0] on average.", "forms": {"A": {"energy, eV": 0.0, "form": "The guest is on a site of Ti, 0.56 Å from its centre. An atom of Ti (2.4 Å from the guest) lies off the sites, 1.92 Å from an atom of C."}, "B": {"energy, eV": 1.13, "form": "The guest lies off the sites, 1.86 Å from the nearest."}}, "hops": [{"from": "A", "to": "B", "in which": "the guest moves 1.32 Å and an atom of Ti moves 1.31 Å", "top, eV": 1.3}, {"from": "B", "to": "A", "in which": "the guest moves 1.32 Å and an atom of Ti moves 1.31 Å", "top, eV": 1.3}, {"from": "A", "to": "A", "in which": "an atom of Ti moves 2.07 Å", "top, eV": 0.68}]}, "run_times": ["r²SCAN relaxation of the perfect supercell, in our DFT code (128 atoms): 61 s on 16 vCPUs (AMD EPYC).", "r²SCAN single points at the full cutoff, on the fine mesh with a search for lower electronic states, and on the coarse mesh, in our DFT code (128 atoms): 269 s on 32 vCPUs (AMD EPYC).", "single points in PBEsol, RPBE, optB86b-vdW, in our DFT code (128 atoms): 108 s on 8 vCPUs (AMD EPYC).", "relaxations of a reference crystal or molecule in each functional, in our DFT code, 8 runs (2 to 8 atoms): 5 to 14 s each on 8 vCPUs (AMD EPYC).", "a search for forms and paths with the learned potential PET-OMat-S 1.0, which only proposes structures, 2 runs (129 atoms): 1,183 to 1,231 s each on 8 vCPUs (Intel Xeon).", "a stretch of the search for the lowest path, which is many r²SCAN relaxations and elastic bands, in our DFT code (129 atoms): 283 s on one H100.", "r²SCAN single points at the full cutoff, on the fine mesh with a search for lower electronic states, and on the coarse mesh, in our DFT code, 5 runs (129 atoms): 29 to 48 s each on one H100.", "single points in PBEsol, RPBE, optB86b-vdW, in our DFT code (129 atoms): 25 s on one H100."]}